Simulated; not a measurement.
{"material": "P-4m2 CdZnTe₂(001) [zincblende (100)] on R3m GeTe(11-20)", "family": "junctions of semiconductors and insulators", "design": {"substrate": "GeTe", "film": "CdZnTe2", "fit": 1}, "method": "One abrupt interface between two stoichiometric slabs in vacuum, at 0 K, with the film strained to the substrate. Indices are on the axes of each space group's standard setting. Each crystal was relaxed beforehand in r²SCAN+rVV10 in VASP. The learned potential PET-MAD ranked its faces and endings, and with D3 chose the arrangement, and but for magnetic metals and some other magnets set the film's thinning and inner displacements and each slab's far face, which DFT holds as they are. r²SCAN+rVV10 in our DFT code (PAW, 480 eV, dipole correction) relaxed up to 6 Å on each side of the interface, and the same atoms of each slab alone, for up to three pairs of endings. The values are those of the pair with the highest work of separation less the cost of its two cuts, which is the potential's less what the bare slabs gain in DFT. Band edges are those of the unstrained bulk crystals in HSE06, plus any spin–orbit shift, lined up by the atoms' potentials in each slab's middle, and followed to the interface along any field there. The spin–orbit shifts of GeTe are HSE06's own, on that build. They're how far the whole zone's edges move, against the mean potential, when the coupling is turned on. The spin–orbit shifts of CdZnTe₂ are from r²SCAN in VASP.", "check_against_measurements": {"summary": "The valence offsets were compared with published measurements on 103 pairs, whatever face was measured, and the conduction offsets on 40, many of them derived from measured gaps. They were 0.91 and 0.93 eV off (root mean square). Half of the valence offsets were within 0.38 eV, but 19 missed by over 1 eV, and the worst by 3.9 eV. Sorted afterwards, those with a face that is said to be made neutral by a partly filled plane, or with a warning of a field, did no better than predicting no change, and those with a gap of over 6 eV were about 1.2 eV off. The work and the dipole are unchecked. About a fifth of the library was added after this comparison: most of its magnets, ordered alloys and semimetals, every crystal of over 24 atoms, and those with Pr, Nd or a noble gas.", "properties": {"valence offset": {"bar": "missed, with a mean error in a change of 0.92 eV, against a bar of 0.35 and 1.76 for predicting no change", "least_change_taken_as_resolved": "0.95 eV"}, "conduction offset": {"bar": "missed, with a mean error in a change of 0.70 eV, against a bar of 0.35 and 1.42 for predicting no change", "least_change_taken_as_resolved": "0.95 eV"}}}, "known_limit": "Our DFT code often warns that a k-mesh, which is shifted off Γ, lacks the crystal's symmetry. For 107 bulk crystals with that warning, the HSE06 gaps were within 0.1 eV of VASP's. Its effect on the slabs is untested.", "warnings": ["Under this face, CdZnTe₂'s ordered cell has planes with unlike shares of Cd and Zn, where a random alloy's are alike. So its bare levels and the values belong to this ordering and ending, and needn't be the alloy's.", "CdZnTe₂ is a small ordered cell, which stands for a crystal whose mixed atoms are usually disordered. Its gap and band edges may differ from a random one's by a few tenths of an eV.", "Nothing tests how far the two crystals would react in time, or whether this interface could be grown. Other faces, endings or oxygen contents can give very different values."], "caution": "Some of these results are doubtful; see the notes after them.", "substrate": {"formula": "GeTe", "space_group": "R3m", "lattice_lengths_A": [4.177, 4.177, 10.751], "face": "(11-20)", "cells_in_the_ending": 1, "outer_planes_before_relaxing": "GeTe, GeTe at 2.1 Å", "on_the_relaxed_bare_face": "each element's outermost atom lies at a depth of 0.0 Å for Te and 0.2 Å for Ge", "hse06_gap_eV": 0.6, "r2scan_rvv10_gap_without_spin_orbit_coupling_eV": 0.55, "spin_orbit_coupling_included": true, "bare_ionisation_energy_eV": 4.67, "bare_electron_affinity_eV": 4.07}, "film": {"formula": "CdZnTe2", "space_group": "P-4m2", "lattice_lengths_A": [4.431, 4.431, 6.381], "face": "(001)", "cells_in_the_ending": 2, "outer_planes_before_relaxing": "Zn, Te₂ at 1.5 Å", "on_the_relaxed_bare_face": "each element's outermost atom lies at a depth of 0.0 Å for Zn, 0.0 Å for Te and 1.7 Å for Cd", "note": "The lattice lengths are the unstrained crystal's, and the bare levels the strained film's.", "hse06_gap_eV": 1.53, "r2scan_rvv10_gap_without_spin_orbit_coupling_eV": 1.36, "spin_orbit_coupling_included": true, "bare_ionisation_energy_eV": 5.19, "bare_electron_affinity_eV": 3.66}, "fit": "4 cells of CdZnTe₂(001) on 3 of GeTe(11-20), with [1-10] along [2-201], in 77.8 Å² and 130 atoms; the film is strained by +4.0% and −4.8% in the plane and +0.6% along its normal", "values": {"valence_offset_eV": -0.2, "conduction_offset_eV": 0.73, "work_of_separation_J_per_m2": 0.37, "shortest_distance_across_A": 2.68, "interface_dipole_eV": 0.32, "alignment": "straddling (type I), with the lower conduction edge in GeTe and the higher valence edge in GeTe"}, "standard_errors": {}, "definitions": {"valence_offset_eV": "The film's valence edge less the substrate's.", "conduction_offset_eV": "The film's conduction edge less the substrate's.", "work_of_separation_J_per_m2": "The energy to part the interface into two relaxed slabs, with the film still strained.", "shortest_distance_across_A": "The shortest distance between an atom of the substrate and one of the film.", "interface_dipole_eV": "How far joining raises the film's levels against the substrate's, from where a common vacuum level puts them."}, "search": ["the learned potential PET-MAD, with D3's dispersion, relaxed 32 placings, and has a work of separation of 0.39 J/m² for this one", "GeTe ends, before relaxing and in one cell of its face, in GeTe, GeTe at 2.1 Å", "CdZnTe₂(001) is made neutral by a partly filled outer plane, and ends, before relaxing and in 2 cells of its face, in Zn, Te₂ at 1.5 Å", "CdZnTe₂'s indices are on its ordered cell's axes, and its (001) is the (100) face of its parent zincblende"], "other_endings": [], "bonding": "shortest distance across 2.68 Å (Zn–Te, the film's atom first); contacts within 1.17 times their covalent radii and 0.7 Å of both atoms' shortest: Zn–Te 2.6 per nm² at 2.68–2.72 Å", "structure": {"cell_A": [[0.281, 6.002, 0.0], [-12.958, 0.0, 0.0], [0.0, 0.0, 60.48]], "symbols": "Ge Te Ge Te Ge Te Ge Te Ge Te Ge Te Ge Te Ge Te Ge Te Ge Te Ge Te Ge Te Ge Te Ge Te Ge Te Ge Te Ge Te Ge Te Ge Te Ge Te Ge Te Ge Te Ge Te Ge Te Ge Te Ge Te Ge Te Ge Te Ge Te Ge Te Ge Te Ge Te Ge Te Zn Te Te Cd Cd Te Te Zn Zn Te Te Cd Cd Te Te Zn Zn Te Te Cd Cd Te Te Zn Zn Te Te Cd Cd Te Te Zn Zn Te Te Cd Cd Te Te Zn Zn Te Te Cd Cd Te Te Zn Zn Te Te Cd Cd Te Te Zn Zn Te Te Cd Cd Te Te Zn", "substrate_atoms": 66, "positions_from_the_learned_potential_A": [[-4.62, 0.07, 7.09], [-4.53, 2.76, 6.82], [-6.56, 2.94, 8.7], [-6.56, 5.78, 8.89], [-4.41, 0.08, 11.17], [-4.5, 2.79, 11.09], [-6.36, 2.99, 13.15], [-6.51, 5.79, 13.15], [-4.06, 5.99, 15.24], [-4.49, 2.79, 15.24], [-6.36, 2.99, 17.33], [-6.51, 5.79, 17.33], [-4.06, 5.99, 19.42], [-4.49, 2.79, 19.42], [-6.36, 2.99, 21.5], [-6.51, 5.79, 21.5], [-4.35, 0.03, 23.57], [-4.47, 2.78, 23.53], [-6.43, 2.85, 25.75], [-6.54, 5.69, 25.74], [-4.65, 0.03, 27.72], [-4.54, 2.74, 27.72], [-0.3, 0.07, 7.09], [-0.21, 2.76, 6.82], [-2.24, 2.94, 8.7], [-2.24, 5.78, 8.89], [-0.09, 0.08, 11.17], [-0.18, 2.79, 11.09], [-2.04, 2.99, 13.15], [-2.19, 5.79, 13.15], [0.26, 5.99, 15.24], [-0.17, 2.79, 15.24], [-2.04, 2.99, 17.33], [-2.19, 5.79, 17.33], [0.26, 5.99, 19.42], [-0.17, 2.79, 19.42], [-2.04, 2.99, 21.5], [-2.19, 5.79, 21.5], [-0.09, 0.06, 23.52], [-0.19, 2.79, 23.58], [-2.36, 2.97, 25.83], [-2.27, 5.79, 25.84], [-0.26, 0.19, 27.88], [-0.29, 2.89, 27.67], [-8.94, 0.07, 7.09], [-8.85, 2.76, 6.82], [-10.88, 2.94, 8.7], [-10.87, 5.78, 8.89], [-8.73, 0.08, 11.17], [-8.82, 2.79, 11.09], [-10.68, 2.99, 13.15], [-10.83, 5.79, 13.15], [-8.38, 5.99, 15.24], [-8.81, 2.79, 15.24], [-10.68, 2.99, 17.33], [-10.83, 5.79, 17.33], [-8.38, 5.99, 19.42], [-8.81, 2.79, 19.42], [-10.68, 2.99, 21.5], [-10.83, 5.79, 21.5], [-8.71, 0.02, 23.53], [-8.84, 2.79, 23.6], [-10.81, 2.98, 25.75], [-10.87, 5.8, 25.91], [-8.59, 5.91, 27.62], [-8.74, 2.62, 27.6], [-4.7, 5.81, 53.65], [-3.16, 1.45, 53.65], [-0.03, 4.15, 53.66], [-4.84, 2.8, 51.8], [-1.46, 5.8, 51.83], [-0.05, 1.28, 50.12], [-3.14, 4.31, 50.12], [-4.69, 5.79, 48.61], [-1.6, 2.79, 48.61], [-3.29, 1.3, 47.18], [0.09, 4.3, 47.18], [-4.84, 2.8, 45.39], [-1.46, 5.8, 45.39], [-0.05, 1.29, 43.71], [-3.15, 4.29, 43.71], [-4.69, 5.79, 42.19], [-1.6, 2.79, 42.19], [-3.29, 1.3, 40.77], [0.09, 4.3, 40.77], [-4.84, 2.8, 38.97], [-1.46, 5.8, 38.97], [-0.05, 1.29, 37.29], [-3.15, 4.29, 37.29], [-4.69, 5.79, 35.77], [-1.6, 2.79, 35.77], [-3.32, 1.34, 34.35], [0.1, 4.27, 34.39], [-4.82, 2.8, 32.42], [-1.5, 5.77, 32.65], [-12.85, 1.04, 30.97], [-3.2, 4.52, 30.79], [-1.4, 2.9, 30.12], [-11.18, 5.81, 53.65], [-9.64, 1.45, 53.65], [-6.51, 4.15, 53.66], [-11.32, 2.8, 51.8], [-7.94, 5.8, 51.83], [-6.53, 1.28, 50.12], [-9.62, 4.31, 50.12], [-11.17, 5.79, 48.61], [-8.07, 2.79, 48.61], [-9.77, 1.3, 47.18], [-6.39, 4.3, 47.18], [-11.32, 2.8, 45.39], [-7.94, 5.8, 45.39], [-6.53, 1.29, 43.71], [-9.62, 4.29, 43.71], [-11.17, 5.79, 42.19], [-8.07, 2.79, 42.19], [-9.77, 1.3, 40.77], [-6.39, 4.3, 40.77], [-11.32, 2.8, 38.97], [-7.94, 5.8, 38.97], [-6.53, 1.29, 37.29], [-9.62, 4.29, 37.29], [-11.17, 5.79, 35.77], [-8.07, 2.79, 35.77], [-9.76, 1.3, 34.38], [-6.35, 4.25, 34.34], [-11.26, 2.83, 32.56], [-7.9, 5.8, 32.6], [-6.43, 1.11, 30.79], [-9.82, 4.6, 30.92], [-8.22, 2.79, 30.26]], "relaxed_positions_A": [[-4.62, 0.07, 7.09], [-4.53, 2.76, 6.82], [-6.56, 2.94, 8.7], [-6.56, 5.78, 8.89], [-4.41, 0.08, 11.17], [-4.5, 2.79, 11.09], [-6.36, 2.99, 13.15], [-6.51, 5.79, 13.15], [-4.06, 5.99, 15.24], [-4.49, 2.79, 15.24], [-6.36, 2.99, 17.33], [-6.51, 5.79, 17.33], [-4.06, 5.99, 19.42], [-4.49, 2.79, 19.42], [-6.36, 2.99, 21.5], [-6.51, 5.79, 21.5], [-4.36, 0.03, 23.57], [-4.48, 2.77, 23.54], [-6.44, 2.86, 25.74], [-6.55, 5.7, 25.7], [-4.66, 0.04, 27.7], [-4.56, 2.74, 27.73], [-0.3, 0.07, 7.09], [-0.21, 2.76, 6.82], [-2.24, 2.94, 8.7], [-2.24, 5.78, 8.89], [-0.09, 0.08, 11.17], [-0.18, 2.79, 11.09], [-2.04, 2.99, 13.15], [-2.19, 5.79, 13.15], [0.26, 5.99, 15.24], [-0.17, 2.79, 15.24], [-2.04, 2.99, 17.33], [-2.19, 5.79, 17.33], [0.26, 5.99, 19.42], [-0.17, 2.79, 19.42], [-2.04, 2.99, 21.5], [-2.19, 5.79, 21.5], [-0.09, 0.07, 23.51], [-0.18, 2.78, 23.58], [-2.37, 2.98, 25.84], [-2.29, 5.8, 25.82], [-0.24, 0.23, 27.91], [-0.3, 2.91, 27.66], [-8.94, 0.07, 7.09], [-8.85, 2.76, 6.82], [-10.88, 2.94, 8.7], [-10.87, 5.78, 8.89], [-8.73, 0.08, 11.17], [-8.82, 2.79, 11.09], [-10.68, 2.99, 13.15], [-10.83, 5.79, 13.15], [-8.38, 5.99, 15.24], [-8.81, 2.79, 15.24], [-10.68, 2.99, 17.33], [-10.83, 5.79, 17.33], [-8.38, 5.99, 19.42], [-8.81, 2.79, 19.42], [-10.68, 2.99, 21.5], [-10.83, 5.79, 21.5], [-8.72, 0.02, 23.51], [-8.82, 2.78, 23.58], [-10.81, 2.98, 25.69], [-10.88, 5.81, 25.88], [-8.59, 5.94, 27.59], [-8.79, 2.63, 27.59], [-4.69, 5.8, 53.64], [-3.16, 1.45, 53.64], [-0.02, 4.15, 53.64], [-4.83, 2.8, 51.78], [-1.45, 5.79, 51.82], [-0.04, 1.28, 50.11], [-3.14, 4.3, 50.1], [-4.69, 5.79, 48.59], [-1.59, 2.79, 48.59], [-3.28, 1.29, 47.17], [0.1, 4.29, 47.17], [-4.84, 2.8, 45.38], [-1.46, 5.8, 45.38], [-0.04, 1.29, 43.69], [-3.14, 4.29, 43.69], [-4.69, 5.79, 42.18], [-1.59, 2.79, 42.18], [-3.28, 1.29, 40.75], [0.1, 4.29, 40.75], [-4.84, 2.8, 38.96], [-1.46, 5.8, 38.96], [-0.04, 1.29, 37.28], [-3.14, 4.29, 37.28], [-4.69, 5.79, 35.76], [-1.59, 2.79, 35.76], [-3.32, 1.35, 34.32], [0.11, 4.26, 34.36], [-4.82, 2.8, 32.4], [-1.5, 5.75, 32.64], [-12.86, 1.04, 30.94], [-3.21, 4.53, 30.76], [-1.4, 2.92, 30.1], [-11.17, 5.8, 53.64], [-9.63, 1.45, 53.64], [-6.5, 4.15, 53.64], [-11.31, 2.8, 51.78], [-7.93, 5.79, 51.82], [-6.52, 1.28, 50.11], [-9.62, 4.3, 50.1], [-11.17, 5.79, 48.59], [-8.07, 2.79, 48.59], [-9.76, 1.29, 47.17], [-6.38, 4.29, 47.17], [-11.32, 2.8, 45.38], [-7.94, 5.8, 45.38], [-6.52, 1.29, 43.69], [-9.62, 4.29, 43.69], [-11.17, 5.79, 42.18], [-8.07, 2.79, 42.18], [-9.76, 1.29, 40.75], [-6.38, 4.29, 40.75], [-11.32, 2.8, 38.96], [-7.94, 5.8, 38.96], [-6.52, 1.29, 37.28], [-9.62, 4.29, 37.28], [-11.17, 5.79, 35.76], [-8.07, 2.79, 35.76], [-9.76, 1.31, 34.36], [-6.34, 4.24, 34.31], [-11.25, 2.83, 32.55], [-7.9, 5.8, 32.61], [-6.44, 1.09, 30.76], [-9.81, 4.6, 30.9], [-8.23, 2.78, 30.25]], "largest_force_eV_per_A": 0.027}, "notes_on_the_results": {"warnings": ["CdZnTe₂'s bare levels, and so the dipole, are those of its partly filled plane, and may be far from a real surface's. So may the line-up, where the crystals hardly bond.", "Alone, the slab of CdZnTe₂ has rearranged, moving an atom of Zn by 1.5 Å, much as in the joined cell. Its bare levels are that slab's, and the work is measured against it.", "The comparison with measurements had no search of the whole zone, and took every spin–orbit shift from r²SCAN, so it doesn't test how the edges of GeTe are found here."]}, "run_times": ["structure search with the learned potential PET-MAD and D3 (130 atoms): 188 s on 16 vCPUs (Intel Xeon).", "r²SCAN+rVV10 potentials and edges of a bulk crystal in our DFT code, 2 runs (2 to 4 atoms): 5 to 11 s each on 16 vCPUs (AMD EPYC).", "HSE06 band edges of a bulk crystal in our DFT code, 2 runs (2 to 4 atoms): 8 to 11 s each on 16 vCPUs (AMD EPYC).", "r²SCAN+rVV10 relaxation of a slab in our DFT code, 3 runs (64 to 130 atoms): 76 to 503 s each on 16 vCPUs (AMD EPYC, Intel Xeon).", "r²SCAN+rVV10 single point of a slab in our DFT code, 3 runs (64 to 130 atoms): 46 to 300 s each on 16 vCPUs (AMD EPYC).", "HSE06 band edges of GeTe, at listed points and over the zone, in our DFT code (2 atoms): 11 s on 16 vCPUs (AMD EPYC).", "HSE06 band edges of GeTe over the zone, without and with spin–orbit coupling, each started from r²SCAN, in our DFT code (2 atoms): 110 s on 16 vCPUs (Intel Xeon).", "HSE06 band edges of CdZnTe₂, at listed points and over the zone, in our DFT code (4 atoms): 14 s on 16 vCPUs (Intel Xeon)."]}